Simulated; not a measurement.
{"formula": "SrPd(PO4)2", "space_group": "C2/c", "property": "orbital make-up of the electronic states", "method": {"name": "r²SCAN, with Löwdin's projections of the states", "program": "our DFT code", "known_error": "In our tests on 61 crystals, our DFT code and VASP agreed within 0.05 eV on a centre and 1 point on a share nine times in ten, but another choice of orbitals often changes a share by 10 to 60% of itself, and typically moves a centre by 0.1 eV, or by 0.3 for an early metal's d and 0.7 for a metal's p."}, "notes": ["Our DFT code projects the states on free atoms' orbitals, made orthogonal by Löwdin's method, and our own script averages over energy, so counts and shares are approximate.", "A shell's centre is the mean energy of the middle 80% of its filled states, over all its element's atoms, and its marks are the means around their 10% and 90% points. Its count includes its share of the bonds, so a formally empty shell has one too.", "What a shell has below the lowest energy that is counted, as in the 2s bands of N, O and F, is left out, so its count can be short.", "Energies are from the valence-band top, and states are counted down to −12 eV. A shell may have gaps between its marks, so its centre is a mean and needn't be a level. Weight in a distant band can pull a mark far out, and the centre too.", "The shares of the highest filled and the lowest empty state are means over any states that are degenerate with them. Those within 0.3 eV can differ, since a flatter band nearby can outweigh that state.", "The rest of the states lies in shells that aren't named, such as most elements' outer s, or in no orbital, as between the atoms. Most metals' empty p shells aren't projected on, so their neighbours' counts and shares take in part of that weight.", "The empty d shell of Sr is projected on for the shares, and not for the counts.", "The d shell of Sr is wide enough to take in part of the neighbours' states, so its weight in the filled states can be too high.", "The remaining notes are on the crystal's structure and ground state.", "In our tests on compounds of Rh, Ir, Pd, Pt or Au with oxygen or a halogen, the gap in r²SCAN was typically 30 to 50% narrower than HSE06's, which may itself be too wide."], "values": {"filled_shells": {"Pd 4d": {"electrons_per_atom": 7.8, "centre_eV": -4.0, "lower_mark_eV": -7.5, "upper_mark_eV": -1.0}, "P 3p": {"electrons_per_atom": 1.0, "centre_eV": -5.37, "lower_mark_eV": -7.3, "upper_mark_eV": -2.7}, "O 2p": {"electrons_per_atom": 5.0, "centre_eV": -3.29, "lower_mark_eV": -7.0, "upper_mark_eV": -0.9}}, "shares_within_0.3_eV_of_the_valence_band_top_percent": {"O 2p": 78, "Pd 4d": 19, "P 3p": 1, "the rest": 2}, "shares_within_0.3_eV_of_the_conduction_band_bottom_percent": {"Pd 4d": 44, "O 2p": 43, "P 3p": 2, "Sr 4d": 1, "the rest": 10}, "shares_of_the_highest_filled_state_percent": {"O 2p": 75, "Pd 4d": 21, "P 3p": 1, "the rest": 3}, "shares_of_the_lowest_empty_state_percent": {"Pd 4d": 45, "O 2p": 40, "P 3p": 3, "Sr 4d": 1, "the rest": 11}}, "structure": {"cell": {"a": 16.363, "b": 5.175, "c": 7.976, "beta": 115.53}, "sites": [["Sr", "4e", 0, 0.685, 0.25], ["Pd", "4c", 0.25, 0.25, 0], ["P", "8f", 0.1473, 0.2401, 0.2645], ["O", "8f", 0.0548, 0.2784, 0.1062], ["O", "8f", 0.1429, 0.022, 0.8601], ["O", "8f", 0.1603, 0.4607, 0.4089], ["O", "8f", 0.2305, 0.2344, 0.2252]], "relaxed_in": "r²SCAN", "starting_structure": "a guess, made by putting other elements into another crystal's structure, and relaxing or resizing it with learned potentials"}, "ground_state": {"method": "r²SCAN", "program": "our DFT code", "energy_above_hull_meV_per_atom": 4, "magnetic_order": "none"}, "run_times": {"this_property": ["Our DFT code, r²SCAN single point with density of states, 2 runs (24 atoms, 100 k-points, 1,152-point k-mesh for the density of states): 56 s to 1.8 min each on 16 vCPUs (AMD EPYC).", "Of these, the runs added for the analysis of the shells (methods run: r²SCAN) used 15 vCPU-minutes.", "Of these, the runs added for the analysis of the band edges (methods run: r²SCAN) used 28 vCPU-minutes.", "A calculation may also rest on runs that weren't added for it."]}}